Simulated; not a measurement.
{"material": "amorphous Si₇₄Ta₁₉Al₇ oxynitride with 35% N", "family": "silicate, aluminate and oxynitride glasses", "design": {"Al": 7, "Mg": 0, "Sr": 0, "La": 0, "Y": 0, "Sc": 0, "Ta": 19, "Ti": 0, "nitrogen": 35}, "nominal_atomic_percent": {"Si": 26.88, "Ta": 6.9, "Al": 2.54, "O": 41.39, "N": 22.29}, "method": "One small cell of this glass, which a learned potential quenched from the melt. r²SCAN in the DFT code relaxed the atoms without spin, in a cell whose volume the potential had set, and HSE06 was run on the result. A gap lies between a cell's highest filled and lowest empty levels at Γ, so tail and defect states count. The formation energy is from the elements' crystals and O₂ and N₂ molecules, with no correction. The quench is many orders of magnitude faster than any real melt's, and the glass has no hydrogen or pores, so a deposited film may be denser or lighter. This composition may crystallise, unmix or lose nitrogen when it is really melted.", "check_against_measurements": "None of these values has been checked against measurements.", "atoms_in_the_cell": {"Al": 2, "N": 17, "O": 32, "Si": 21, "Ta": 5}, "shows_crystalline_order": false, "formation_energy_ev_per_atom": -2.152, "r2scan_gap_ev": 2.743, "hse06_gap_ev": 3.74, "relaxation": {"converged": true, "steps": 6, "energy_change_ev": -0.266, "largest_force_left_ev_per_angstrom": 0.056}, "structure_from_the_learned_potential": {"cubic_cell_side_angstrom": 10.131, "positions_angstrom": {"Al": [[2.467, 1.64, 3.24], [9.924, 8.389, 5.5]], "N": [[1.444, 8.87, 6.224], [6.42, 0.928, 1.997], [1.151, 2.784, 8.892], [1.562, 3.079, 3.78], [8.388, 3.562, 2.841], [1.547, 0.121, 2.974], [7.737, 5.457, 4.962], [4.31, 5.982, 1.427], [0.016, 0.171, 8.379], [2.419, 3.815, 6.516], [4.736, 5.413, 8.894], [5.043, 0.814, 9.38], [5.446, 3.367, 0.691], [3.399, 6.667, 6.321], [2.399, 8.106, 1.401], [9.373, 0.18, 1.26], [8.553, 4.331, 7.062]], "O": [[3.903, 2.869, 8.218], [9.824, 6.806, 6.225], [8.592, 9.198, 6.289], [3.734, 1.389, 4.431], [6.774, 6.361, 7.472], [9.293, 5.887, 2.851], [7.317, 4.984, 9.658], [0.487, 3.22, 1.245], [6.301, 7.22, 0.073], [0.052, 8.155, 10.032], [5.496, 4.471, 6.195], [6.674, 5.748, 2.404], [0.259, 4.672, 4.958], [5.361, 1.34, 6.572], [5.874, 10.017, 4.417], [2.859, 4.14, 0.28], [4.139, 9.958, 2.295], [2.288, 9.006, 8.864], [2.805, 1.907, 1.292], [1.738, 5.532, 2.324], [2.39, 1.012, 7.297], [6.41, 2.956, 8.331], [3.028, 8.129, 4.012], [2.037, 6.426, 9.895], [4.054, 9.306, 6.075], [9.132, 1.071, 3.525], [9.714, 8.631, 3.763], [8.137, 2.528, 0.085], [8.122, 1.43, 7.371], [0.293, 2.431, 6.272], [5.987, 8.218, 2.437], [7.974, 9.424, 9.044]], "Si": [[2.686, 9.065, 2.734], [9.406, 9.572, 9.869], [2.937, 8.178, 5.686], [10.013, 9.952, 2.89], [5.74, 9.734, 2.859], [1.795, 2.942, 0.346], [1.521, 9.799, 7.631], [5.806, 6.842, 1.6], [6.85, 3.447, 9.812], [2.651, 6.412, 1.335], [4.378, 4.673, 0.279], [5.224, 1.858, 8.078], [8.586, 10.021, 7.619], [4.684, 0.488, 5.385], [7.882, 5.164, 3.272], [2.373, 2.568, 7.705], [9.235, 5.414, 5.842], [1.664, 8.013, 9.978], [6.985, 5.07, 6.437], [6.306, 6.111, 9.013], [1.26, 3.414, 5.368]], "Ta": [[0.337, 4.339, 2.802], [9.413, 2.716, 7.836], [8.233, 1.792, 1.988], [3.91, 5.097, 7.058], [4.793, 1.463, 0.915]]}}, "structure_relaxed_by_dft": {"cubic_cell_side_angstrom": 10.131, "positions_angstrom": {"Al": [[2.468, 1.618, 3.267], [9.898, 8.396, 5.465]], "N": [[1.424, 8.878, 6.192], [6.443, 0.91, 2.025], [1.151, 2.783, 8.904], [1.528, 3.038, 3.8], [8.411, 3.595, 2.763], [1.55, 0.12, 2.94], [7.717, 5.388, 4.983], [4.322, 5.984, 1.408], [0.011, 0.19, 8.337], [2.411, 3.804, 6.537], [4.768, 5.395, 8.897], [5.104, 0.829, 9.418], [5.463, 3.341, 0.672], [3.369, 6.655, 6.302], [2.419, 8.092, 1.392], [9.383, 0.205, 1.235], [8.574, 4.318, 7.098]], "O": [[3.889, 2.861, 8.271], [9.789, 6.821, 6.212], [8.564, 9.216, 6.251], [3.706, 1.36, 4.484], [6.808, 6.329, 7.487], [9.315, 5.913, 2.974], [7.334, 4.99, 9.688], [0.512, 3.248, 1.268], [6.33, 7.229, 0.079], [0.072, 8.184, 10.014], [5.467, 4.465, 6.206], [6.701, 5.764, 2.39], [0.245, 4.662, 4.98], [5.338, 1.332, 6.601], [5.849, 9.99, 4.449], [2.859, 4.175, 0.298], [4.133, 9.983, 2.322], [2.288, 9.018, 8.845], [2.825, 1.924, 1.262], [1.722, 5.54, 2.283], [2.418, 1.008, 7.287], [6.404, 2.978, 8.316], [3.026, 8.143, 4.011], [2.051, 6.447, 9.847], [4.054, 9.275, 6.122], [9.121, 1.079, 3.482], [9.714, 8.646, 3.731], [8.185, 2.524, 10.124], [8.087, 1.419, 7.368], [0.29, 2.418, 6.31], [5.956, 8.212, 2.454], [7.985, 9.431, 9.028]], "Si": [[2.689, 9.061, 2.719], [9.422, 9.596, 9.846], [2.92, 8.188, 5.678], [10.012, 9.954, 2.852], [5.721, 9.738, 2.882], [1.791, 2.962, 0.339], [1.522, 9.801, 7.609], [5.814, 6.848, 1.598], [6.879, 3.454, 9.793], [2.662, 6.399, 1.285], [4.393, 4.668, 0.276], [5.216, 1.876, 8.097], [8.583, 9.998, 7.599], [4.666, 0.457, 5.419], [7.891, 5.167, 3.275], [2.372, 2.552, 7.724], [9.219, 5.425, 5.847], [1.683, 8.031, 9.964], [6.959, 5.027, 6.46], [6.324, 6.116, 9.024], [1.253, 3.418, 5.389]], "Ta": [[0.343, 4.356, 2.821], [9.373, 2.673, 7.846], [8.219, 1.794, 1.98], [3.875, 5.106, 7.074], [4.8, 1.472, 0.936]]}}, "run_times": ["a learned potential's quench at 7 K/ps in LAMMPS, 4 melts to a run, 4 runs (397 to 402 atoms): 4,023 to 4,203 s each on 4 vCPUs (AMD EPYC).", "a learned potential's quench of 6 small cells in LAMMPS (80 atoms): 396 s on 4 vCPUs (AMD EPYC).", "r²SCAN relaxation, 6 runs (77 to 80 atoms): 32 to 73 s each on 16 vCPUs (Intel Xeon).", "r²SCAN single point, 6 runs (77 to 80 atoms): 6 to 13 s each on 16 vCPUs (AMD EPYC, Intel Xeon).", "HSE06 single point, 6 runs (77 to 80 atoms): 14 to 45 s each on 16 vCPUs (AMD EPYC, Intel Xeon)."]}